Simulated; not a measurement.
{"formula": "CsCm2Ti2NbO10", "space_group": "Cm", "property": "magnetic ground state among collinear orders", "method": {"name": "r²SCAN", "program": "dft", "known_error": "On compounds of Ce, Yb and the actinides in our tests, it told rightly whether a magnet has a net moment or is an antiferromagnet in 29 of 41, and gave moments to 30 of 43 that have no magnetic order."}, "notes": ["The moments are spins alone, and a site's is that within a sphere whose radius is about 0.4 of its atom's shortest bond.", "A label such as Cm1 counts that element's sites, in the structure's order.", "The values with spin–orbit coupling rest on a further run, with no atom moved and the spins started along c. All the others leave it out.", "Nearly all the compounds of Cm from which the hull is built are copies of like elements' compounds, so a missing competing phase is likelier than usual.", "The gap in r²SCAN is typically 20 to 30% too narrow, by our tests.", "With spin–orbit coupling a gap in r²SCAN is usually too narrow, so it needn't be nearer the real one than the gap without."], "caution": "Some of these results are doubtful; see the notes after them.", "values": {"magnetic_order": "antiferromagnetic", "kind_of_order_is_decided_in_this_method": true, "net_moment_μB_per_formula_unit": 0.0, "site_moments_μB": {"Cm1": [6.43, -6.43], "Cm2": [6.49, -6.49]}, "with_spin_orbit": {"sizes_of_spin_moments_μB": {"Cm": 6.28}}, "without_it_on_the_same_k_points": {"sizes_of_spin_moments_μB": {"Cm": 6.46}}, "list_of_orders": [{"order": "the ground state's order (spins opposed in all of the Cm1–Cm1 pairs at 3.85 Å, none of the Cm1–Cm2 pairs at 4.35 Å, none of the Cm1–Cm1 pairs at 5.42 Å, none of the Cm2–Cm2 pairs at 5.42 Å, none of the Cm1–Cm1 pairs at 5.46 Å and all of the Cm1–Cm2 pairs at 11.08 Å)", "energy_meV_per_magnetic_atom": -6.7}, {"order": "spins opposed in all of the Cm1–Cm1 pairs at 3.85 Å, none of the Cm1–Cm2 pairs at 4.35 Å, none of the Cm1–Cm1 pairs at 5.42 Å, none of the Cm2–Cm2 pairs at 5.42 Å, none of the Cm1–Cm1 pairs at 5.46 Å and none of the Cm1–Cm2 pairs at 11.08 Å", "energy_meV_per_magnetic_atom": -6.7}, {"order": "spins opposed in all of the Cm1–Cm1 pairs at 3.85 Å, all of the Cm1–Cm2 pairs at 4.35 Å, none of the Cm1–Cm1 pairs at 5.42 Å, none of the Cm2–Cm2 pairs at 5.42 Å, none of the Cm1–Cm1 pairs at 5.46 Å and none of the Cm1–Cm2 pairs at 11.08 Å", "energy_meV_per_magnetic_atom": -6.6}, {"order": "spins opposed in half of the Cm1–Cm1 pairs at 3.85 Å, all of the Cm1–Cm2 pairs at 4.35 Å, all of the Cm1–Cm1 pairs at 5.42 Å, all of the Cm2–Cm2 pairs at 5.42 Å, all of the Cm1–Cm1 pairs at 5.46 Å and none of the Cm1–Cm2 pairs at 11.08 Å", "energy_meV_per_magnetic_atom": -3.7}, {"order": "parallel spins", "energy_meV_per_magnetic_atom": 0}]}, "structure": {"cell": {"a": 5.456, "b": 5.423, "c": 15.435, "beta": 90.33}, "sites": [["Cs", "2a", 0, 0, 0], ["Cm", "2a", 0.0171, 0, 0.3362], ["Cm", "2a", 0.0297, 0, 0.6183], ["Ti", "2a", 0.5008, 0, 0.4889], ["Ti", "2a", 0.5042, 0, 0.2077], ["Nb", "2a", 0.4967, 0, 0.7696], ["O", "2a", 0.4723, 0, 0.6188], ["O", "2a", 0.4845, 0, 0.3691], ["O", "2a", 0.5014, 0, 0.0989], ["O", "2a", 0.4964, 0, 0.8837], ["O", "4b", 0.2272, 0.2427, 0.4995], ["O", "4b", 0.2367, 0.2467, 0.7377], ["O", "4b", 0.2541, 0.2515, 0.2439]], "relaxed_in": "r²SCAN", "starting_structure": "a guess, made by putting other elements into another crystal's structure, with its cell estimated from like compounds, by learned potentials and a fit to DFT's volumes"}, "ground_state": {"method": "r²SCAN", "program": "dft", "energy_above_hull_meV_per_atom": 47}, "notes_on_the_results": {"notes": ["By their coarse meshes of k-points, the list's energies can be several meV off.", "Spins are opposed in all of the Cm1–Cm1 pairs at 3.85 Å and in all of the Cm2–Cm2 pairs at 3.85 Å. The pairs that O bridges at over 140° are Cm–O–Cm at 5.42 Å (158 to 167°) and 5.46 Å (159 to 180°), all parallel.", "This is the lowest state found from 12 collinear starts. The list's distances and energies, per Cm, are from rougher runs with fewer k-points, on the structure relaxed from parallel spins. With the full k-points, and relaxed only where that promised a gain, this state lies 6.7 meV per Cm below parallel spins. Relaxing this order promised next to no gain, so its structure is the one to which the parallel start relaxed. The list leaves out further states, from −6.5 up.", "The ground state's band edges weren't searched for again with spin–orbit coupling, so its gap with that may be too wide."]}}